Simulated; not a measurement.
{"material": "Fm-3m BaF₂(111) on P-3m1 SrMg₂As₂(0001)", "family": "junctions of semiconductors and insulators", "design": {"substrate": "SrMg2As2", "film": "BaF2", "fit": 1}, "method": "One abrupt interface between two stoichiometric slabs in vacuum, at 0 K, with the film strained to the substrate. Indices are on the axes of each space group's standard setting. Each crystal was relaxed beforehand in r²SCAN+rVV10 in VASP. The learned potential PET-MAD ranked its faces and endings, and with D3 chose the arrangement, and but for magnetic metals and some other magnets set the film's thinning and inner displacements and each slab's far face, which DFT holds as they are. r²SCAN+rVV10 in our DFT code (PAW, 480 eV, dipole correction) relaxed up to 6 Å on each side of the interface, and the same atoms of each slab alone, for up to three pairs of endings. The values are those of the pair with the highest work of separation less the cost of its two cuts, which is the potential's less what the bare slabs gain in DFT. Band edges are those of the unstrained bulk crystals in HSE06, plus any spin–orbit shift from r²SCAN in VASP, lined up by the atoms' potentials in each slab's middle, and followed to the interface along any field there.", "check_against_measurements": {"summary": "The valence offsets were compared with published measurements on 103 pairs, whatever face was measured, and the conduction offsets on 40, many of them derived from measured gaps. They were 0.91 and 0.93 eV off (root mean square). Half of the valence offsets were within 0.38 eV, but 19 missed by over 1 eV, and the worst by 3.9 eV. Sorted afterwards, those with a face that is said to be made neutral by a partly filled plane, or with a warning of a field, did no better than predicting no change, and those with a gap of over 6 eV were about 1.2 eV off. The work and the dipole are unchecked. About a fifth of the library was added after this comparison: most of its magnets, ordered alloys and semimetals, every crystal of over 24 atoms, and those with Pr, Nd or a noble gas.", "properties": {"valence offset": {"bar": "missed, with a mean error in a change of 0.92 eV, against a bar of 0.35 and 1.76 for predicting no change", "least_change_taken_as_resolved": "0.95 eV"}, "conduction offset": {"bar": "missed, with a mean error in a change of 0.70 eV, against a bar of 0.35 and 1.42 for predicting no change", "least_change_taken_as_resolved": "0.95 eV"}}}, "known_limit": "Our DFT code often warns that a k-mesh, which is shifted off Γ, lacks the crystal's symmetry. For 107 bulk crystals with that warning, the HSE06 gaps were within 0.1 eV of VASP's. Its effect on the slabs is untested.", "warnings": ["Nothing tests how far the two crystals would react in time, or whether this interface could be grown. Other faces, endings or oxygen contents can give very different values."], "substrate": {"formula": "SrMg2As2", "space_group": "P-3m1", "lattice_lengths_A": [4.402, 4.402, 7.389], "face": "(0001)", "cells_in_the_ending": 1, "outer_planes_before_relaxing": "Mg, As at 0.8 Å, Sr at 2.7 Å", "on_the_relaxed_bare_face": "each element's outermost atom lies at a depth of 0.0 Å for Mg, 0.6 Å for As and 2.6 Å for Sr", "hse06_gap_eV": 1.86, "r2scan_rvv10_gap_without_spin_orbit_coupling_eV": 1.7, "spin_orbit_coupling_included": true, "bare_ionisation_energy_eV": 4.18, "bare_electron_affinity_eV": 2.32}, "film": {"formula": "BaF2", "space_group": "Fm-3m", "lattice_lengths_A": [6.155, 6.155, 6.155], "face": "(111)", "cells_in_the_ending": 1, "outer_planes_before_relaxing": "F, Ba at 0.9 Å, F at 1.8 Å", "on_the_relaxed_bare_face": "each element's outermost atom lies at a depth of 0.0 Å for F and 0.8 Å for Ba", "note": "The lattice lengths are the unstrained crystal's, and the bare levels the strained film's.", "hse06_gap_eV": 8.84, "r2scan_rvv10_gap_without_spin_orbit_coupling_eV": 7.31, "spin_orbit_coupling_included": true, "bare_ionisation_energy_eV": 8.9, "bare_electron_affinity_eV": 0.07}, "fit": "1 cell of BaF₂(111) on 1 of SrMg₂As₂(0001), with [1-10] along [11-20], in 16.8 Å² and 33 atoms; the film is strained by +1.1% and +1.1% in the plane and −0.8% along its normal", "values": {"valence_offset_eV": -6.22, "conduction_offset_eV": 0.76, "work_of_separation_J_per_m2": 1.23, "shortest_distance_across_A": 1.98, "interface_dipole_eV": -1.49, "alignment": "straddling (type I), with the lower conduction edge in SrMg₂As₂ and the higher valence edge in SrMg₂As₂"}, "standard_errors": {}, "definitions": {"valence_offset_eV": "The film's valence edge less the substrate's.", "conduction_offset_eV": "The film's conduction edge less the substrate's.", "work_of_separation_J_per_m2": "The energy to part the interface into two relaxed slabs, with the film still strained.", "shortest_distance_across_A": "The shortest distance between an atom of the substrate and one of the film.", "interface_dipole_eV": "How far joining raises the film's levels against the substrate's, from where a common vacuum level puts them."}, "search": ["the learned potential PET-MAD, with D3's dispersion, relaxed 32 placings, and has a work of separation of 1.41 J/m² for this one", "SrMg₂As₂ ends, before relaxing and in one cell of its face, in Mg, As at 0.8 Å, Sr at 2.7 Å", "BaF₂ ends, before relaxing and in one cell of its face, in F, Ba at 0.9 Å, F at 1.8 Å"], "other_endings": [], "bonding": "shortest distance across 1.98 Å (F–Mg, the film's atom first); contacts within 1.17 times their covalent radii and 0.7 Å of both atoms' shortest: F–Mg 6.0 per nm² at 1.98 Å, Ba–As 6.0 per nm² at 3.49 Å", "structure": {"cell_A": [[4.402, 0.0, 0.0], [-2.201, 3.812, 0.0], [0.0, 0.0, 56.0]], "symbols": "Mg As Sr As Mg Mg As Sr As Mg Mg As Sr As Mg F Ba F F Ba F F Ba F F Ba F F Ba F F Ba F", "substrate_atoms": 15, "positions_from_the_learned_potential_A": [[2.2, 1.27, 7.39], [-0.0, 2.54, 7.97], [0.0, 0.0, 9.98], [2.2, 1.27, 11.9], [-0.0, 2.54, 12.71], [2.2, 1.27, 14.61], [-0.0, 2.54, 15.41], [0.0, 0.0, 17.35], [2.2, 1.27, 19.29], [-0.0, 2.54, 20.1], [2.2, 1.27, 22.0], [-0.0, 2.54, 22.78], [4.4, 0.0, 24.73], [2.2, 1.27, 26.64], [-0.0, 2.54, 27.35], [2.2, 1.28, 48.61], [-0.01, 2.55, 47.82], [-0.0, 0.01, 46.94], [-0.0, 2.56, 45.19], [-0.01, 0.01, 44.31], [2.2, 1.28, 43.43], [-0.0, 0.01, 41.64], [2.2, 1.28, 40.77], [-0.0, 2.56, 39.9], [2.2, 1.28, 38.11], [-0.0, 2.56, 37.25], [-0.0, 0.01, 36.38], [-0.0, 2.56, 34.59], [-0.01, 0.01, 33.76], [2.2, 1.28, 32.83], [-0.0, 0.01, 31.03], [2.2, 1.28, 30.21], [-0.0, 2.55, 29.31]], "relaxed_positions_A": [[2.2, 1.27, 7.39], [-0.0, 2.54, 7.97], [0.0, 0.0, 9.98], [2.2, 1.27, 11.9], [0.0, 2.54, 12.71], [2.2, 1.27, 14.61], [0.0, 2.54, 15.41], [0.0, 0.0, 17.35], [2.2, 1.27, 19.29], [0.0, 2.54, 20.1], [2.2, 1.27, 22.0], [-0.0, 2.54, 22.8], [4.4, 0.0, 24.74], [2.2, 1.27, 26.71], [-0.0, 2.55, 27.39], [2.2, 1.28, 48.62], [-0.01, 2.54, 47.83], [-0.0, 0.0, 46.95], [-0.0, 2.55, 45.2], [-0.01, 0.01, 44.31], [2.2, 1.28, 43.43], [-0.0, 0.01, 41.64], [2.2, 1.28, 40.78], [-0.0, 2.55, 39.91], [2.2, 1.28, 38.12], [-0.0, 2.55, 37.25], [-0.0, 0.01, 36.39], [-0.0, 2.55, 34.6], [-0.0, 0.01, 33.73], [2.2, 1.28, 32.87], [-0.0, 0.01, 31.07], [2.2, 1.28, 30.2], [-0.0, 2.55, 29.37]], "largest_force_eV_per_A": 0.003}, "run_times": ["structure search with the learned potential PET-MAD and D3 (33 atoms): 87 s on 16 vCPUs (AMD EPYC).", "r²SCAN+rVV10 potentials and edges of a bulk crystal in our DFT code, 2 runs (3 to 5 atoms): 5 to 10 s each on 16 vCPUs (AMD EPYC).", "HSE06 band edges of a bulk crystal in our DFT code, 2 runs (3 to 5 atoms): 6 to 12 s each on 16 vCPUs (AMD EPYC).", "r²SCAN+rVV10 relaxation of a slab in our DFT code, 3 runs (15 to 33 atoms): 15 to 107 s each on 16 vCPUs (AMD EPYC).", "r²SCAN+rVV10 single point of a slab in our DFT code, 3 runs (15 to 33 atoms): 9 to 31 s each on 16 vCPUs (AMD EPYC)."]}